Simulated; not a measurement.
{"series": "Adsorption of SiH(NMe2)3 on bixbyite In₂O₃(111)", "what_changes": "how the surface is ended", "about": "These values are gathered from the members' own records, and the series may have further members that aren't given here. A pair of members is compared in the methods that have both. The methods disagree on it if two put it in opposite orders, each by more than any stated margin, and it's otherwise too close to tell if one is within that margin. Signs are counted likewise. A percentage is null where the mean size is within the margin. Agreement between methods doesn't show that they're right.", "quantities": [{"quantity": "adsorption energy, in eV", "methods_and_checks": ["Plane-wave PAW DFT, with one adsorbate in a periodic slab's cell. A learned potential proposed the poses, r²SCAN+rVV10 relaxed the best, and the other functionals took its lowest structure, which they relaxed again on metals and left as it was elsewhere, so another form may be lower in them. Each value is for the lowest structure found in which the adsorbate stays whole, counted from the clean slab and the free adsorbate, and is negative for binding. A member that reacted in every start, or in effect in its lowest structure, is missing. Reactions weren't searched for and no barrier was calculated, so a member with no remark on a lower product may be only metastable too. Members can also differ in their cell, as each one's coverage shows, and unlike surfaces in their slab's thickness and in how fully they're ended."], "members": [{"member": "bare bixbyite In₂O₃(111)", "note": "0.6 per nm²; N bonded to the surface's In at 2.44 Å; the search also met a lower product of a reaction, at -3.98 eV in r²SCAN+rVV10; that product may have a partly filled band, so its energy may depend more than usual on the coverage; its class is unchecked against measurements; its own record has a doubt", "r²SCAN+rVV10": -1.76, "rev-vdW-DF2": -1.33, "RPBE-D3": -1.24, "HSE06-D3": -1.76, "ωB97M-V": -1.85}, {"member": "fluorinated bixbyite In₂O₃(111), with 3.4 bridging F per nm²", "note": "0.6 per nm²; Si bonded to the surface's F at 1.79 Å, with 1 In–F bond of the slab opened; the search also met a lower product of a reaction, at -2.09 eV in r²SCAN+rVV10; that product may have a partly filled band, so its energy may depend more than usual on the coverage; its class is unchecked against measurements; its own record has a doubt", "r²SCAN+rVV10": -1.9, "rev-vdW-DF2": -1.39, "RPBE-D3": -1.18, "HSE06-D3": -1.86, "ωB97M-V": -1.94}, {"member": "hydroxylated bixbyite In₂O₃(111), with 3.4 bridging OH per nm²", "note": "0.6 per nm²; hydrogen-bonded; the search also met a lower product of a reaction, at -2.09 eV in r²SCAN+rVV10; that product may have a partly filled band, so its energy may depend more than usual on the coverage; its class is unchecked against measurements; its own record has a doubt", "r²SCAN+rVV10": -1.22, "rev-vdW-DF2": -1.06, "RPBE-D3": -1.2, "HSE06-D3": -1.26, "ωB97M-V": -1.21}], "agreement": {"margin": 0.05, "all methods": {"on_each_member's_sign": {"agree": 3, "disagree": 0}, "on_each_pair's_order": {"agree": 0, "disagree": 1, "too_close_to_tell": 2}}, "rev-vdW-DF2 against r²SCAN+rVV10": {"on_each_member's_sign": {"agree": 3, "disagree": 0}, "on_each_pair's_order": {"agree": 3, "disagree": 0}, "mean_difference": 0.367, "mean_absolute_difference_as_percent_of_the_mean_size": 22.5, "mean_absolute_difference_in_changes_between_members_as_percent_of_their_mean_size": 51.5}, "RPBE-D3 against r²SCAN+rVV10": {"on_each_member's_sign": {"agree": 3, "disagree": 0}, "on_each_pair's_order": {"agree": 0, "disagree": 1, "too_close_to_tell": 2}, "mean_difference": 0.42, "mean_absolute_difference_as_percent_of_the_mean_size": 25.8, "mean_absolute_difference_in_changes_between_members_as_percent_of_their_mean_size": 102.9}, "HSE06-D3 against r²SCAN+rVV10": {"on_each_member's_sign": {"agree": 3, "disagree": 0}, "on_each_pair's_order": {"agree": 3, "disagree": 0}, "mean_difference": 0.0, "mean_absolute_difference_as_percent_of_the_mean_size": 1.6, "mean_absolute_difference_in_changes_between_members_as_percent_of_their_mean_size": 11.8}, "ωB97M-V against r²SCAN+rVV10": {"on_each_member's_sign": {"agree": 3, "disagree": 0}, "on_each_pair's_order": {"agree": 3, "disagree": 0}, "mean_difference": -0.04, "mean_absolute_difference_as_percent_of_the_mean_size": 2.9, "mean_absolute_difference_in_changes_between_members_as_percent_of_their_mean_size": 14.7}}}]}